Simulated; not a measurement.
{"formula": "La3Sc2S7", "space_group": "Cm", "property": "Bader charges", "method": {"name": "r²SCAN, with Bader's analysis of the density", "program": "our DFT code", "known_error": "In our tests on over 100 crystals, our DFT code's and VASP's mean charges of an element differed by 0.01 e in the median, and by about 0.3 e at most, in perchlorates, where our DFT code's match a calculation with all the electrons."}, "notes": ["Sites are numbered by element in the order of the structure's list, and are given only where an element's atoms differ by 0.05 e or more.", "A Bader charge is not an oxidation state: in a salt it's usually smaller, and in an alloy it also counts how the atoms share the space.", "Our own script averages the atoms' charges, and gives any maximum of the density on a bond between two like atoms of a non-metal or metalloid to those atoms.", "Electrons between the atoms, as in an electride, count as an atom's unless the density has a maximum there."], "caution": "The crystal's structure or ground state is in some doubt; see the notes after the results.", "values": {"mean_charges_e": {"La": 1.87, "Sc": 1.83, "S": -1.32}, "charges_of_unlike_sites_e": {"La1": 1.82, "La2": 1.89, "La3": 1.9, "S1": -1.34, "S2": -1.32, "S3": -1.37, "S4": -1.33, "S5": -1.35, "S6": -1.29, "S7": -1.26}, "mean_basin_volumes_Å3": {"La": 21.0, "Sc": 10.5, "S": 28.2}}, "structure": {"cell": {"a": 12.622, "b": 3.897, "c": 11.829, "beta": 104.9}, "sites": [["La", "2a", 0, 0, 0], ["La", "2a", 0.1845, 0, 0.7528], ["La", "2a", 0.5787, 0, 0.3718], ["Sc", "2a", 0.7791, 0, 0.1595], ["Sc", "2a", 0.882, 0, 0.567], ["S", "2a", 0.1618, 0, 0.2193], ["S", "2a", 0.235, 0, 0.5203], ["S", "2a", 0.3935, 0, 0.1061], ["S", "2a", 0.5288, 0, 0.6147], ["S", "2a", 0.6481, 0, 0.9394], ["S", "2a", 0.8575, 0, 0.7735], ["S", "2a", 0.9084, 0, 0.3618]], "relaxed_in": "r²SCAN", "starting_structure": "a guess, made by putting other elements into another crystal's structure, and relaxing or resizing it with learned potentials"}, "ground_state": {"method": "r²SCAN", "program": "our DFT code", "energy_above_hull_meV_per_atom": 17, "magnetic_order": "none"}, "notes_on_the_results": {"notes": ["The remaining notes are on the crystal's structure and ground state.", "Learned potentials relaxed some other structures of this formula and put them higher, and DFT didn't calculate them, so one may still be lower."]}, "run_times": {"this_property": ["Our DFT code, r²SCAN single point with Bader charges (12 atoms, 400 k-points): 26 s on 16 vCPUs (AMD EPYC)."]}}